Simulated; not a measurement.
{"formula": "RaCeAgSe3", "space_group": "Cmcm", "property": "magnetic ground state among collinear orders", "method": {"name": "r²SCAN+rVV10", "program": "dft", "known_error": "On compounds of Ce, Yb and the actinides in our tests, it told rightly whether a magnet has a net moment or is an antiferromagnet in 29 of 41, and gave moments to 30 of 43 that have no magnetic order."}, "notes": ["The moments are spins alone, and a site's is that within a sphere whose radius is about 0.4 of its atom's shortest bond.", "The values with spin–orbit coupling rest on a further run, with no atom moved and the spins started along c. All the others leave it out. A small change in Ce's spin doesn't show that the coupling matters little.", "Nearly all the compounds of Ra from which the hull is built are copies of like elements' compounds, so a missing competing phase is likelier than usual.", "r²SCAN leaves the 4f electron of trivalent Ce at the Fermi level, which can make an insulator a metal. A partly filled 4f shell has several states in r²SCAN, and a calculation can end in one that is up to 0.1 eV per atom above the lowest.", "The moment on Ce is the spin alone, without the orbital moment, which opposes the spin and is usually larger."], "caution": "Some of these results are doubtful; see the notes after them.", "structure": {"cell": {"a": 4.397, "b": 14.412, "c": 11.019}, "sites": [["Ag", "4c", 0, 0.469, 0.25], ["Ra", "4c", 0, 0.7484, 0.25], ["Ce", "4a", 0, 0, 0], ["Se", "4c", 0, 0.0755, 0.25], ["Se", "8f", 0, 0.363, 0.0552]], "relaxed_in": "r²SCAN+rVV10", "starting_structure": "a guess, made by putting other elements into another crystal's structure, with its cell estimated from like compounds, by learned potentials and a fit to DFT's volumes"}, "values": {"magnetic_order": "antiferromagnetic", "kind_of_order_is_decided_in_this_method": false, "net_moment_μB_per_formula_unit": 0.0, "site_moments_μB": {"Ce": [1.02, -1.02]}, "with_spin_orbit": {"sizes_of_spin_moments_μB": {"Ce": 1.01}}, "without_it_on_the_same_k_points": {"sizes_of_spin_moments_μB": {"Ce": 1.02}}, "list_of_orders": [{"order": "the ground state's order (spins opposed in all of the Ce–Ce pairs at 4.37 Å, all at 5.50 Å and half at 7.57 Å)", "energy_meV_per_magnetic_atom": -191}, {"order": "spins opposed in all of the Ce–Ce pairs at 4.37 Å, half at 5.50 Å and half at 7.57 Å", "energy_meV_per_magnetic_atom": -191}, {"order": "spins opposed in all of the Ce–Ce pairs at 4.37 Å, none at 5.50 Å and half at 7.57 Å", "energy_meV_per_magnetic_atom": -190}, {"order": "spins opposed in none of the Ce–Ce pairs at 4.37 Å, all at 5.50 Å and none at 7.57 Å", "energy_meV_per_magnetic_atom": -115}, {"order": "parallel spins", "energy_meV_per_magnetic_atom": 0}]}, "ground_state": {"method": "r²SCAN+rVV10", "program": "dft", "energy_above_hull_meV_per_atom": 0}, "notes_on_the_results": {"notes": ["By their coarse meshes of k-points, the list's energies can be several meV off.", "The magnetic order is undecided, since the states that were compared may fill their orbitals differently. The values are for the one that ends lowest. Spins are opposed in all of the Ce–Ce pairs at 4.40 Å and in all at 5.51 Å. The spins form alternating (112) layers, 3.3 Å apart.", "This is the lowest state found from ten collinear starts. The list's distances and energies, per Ce, are from rougher runs with fewer k-points, on the structure relaxed from parallel spins. With the two compared states relaxed and with the full k-points, this state lies 193 meV per Ce below parallel spins. The list leaves out further states, from 0.0 up.", "In our runs on such 4f spins, the parallel order and the best opposed one mostly lie within a few meV, so a difference this large probably comes from another filling of the 4f orbitals. So the order is in doubt.", "Beside the open 4f shell of trivalent Ce, the gap in r²SCAN+rVV10 usually opens at the 4f levels, and one of this size was typically a third of HSE06's in our tests."]}}